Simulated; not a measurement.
{"step": "NH3* + O* → NH2* + OH*", "face": "RuAl(100)", "method": "r²SCAN+rVV10 single points in two plane-wave PAW programs, our DFT code and VASP 6.6.1 (at 600 eV, mostly on its GW or hard potentials, with real-space projectors and from a rough start in RPBE), on a saddle and the minima on its two sides, as rev-vdW-DF2 made them from a learned potential's path. They share the slab of 84 atoms, the k-mesh and the smearing. Both values are without spin, so that they can be compared. rev-vdW-DF2 found no moment at the saddle, though r²SCAN may have a lower, magnetic state. The minima needn't be the lowest states of the reactants and products, and a star marks what is adsorbed. This tests the programs, and says nothing of the functional's own error.", "bonded": {"before": "N to 1 Al; O to 2 Al", "top": "N to 1 Al; O to 2 Al", "after": "N to 1 Al; O to 2 Al"}, "top_above_the_minimum_before_it_eV": {"our DFT code": 0.187, "VASP": 0.187, "difference": "0.000 eV, 0.0% of their mean size"}, "top_above_the_minimum_after_it_eV": {"our DFT code": 0.103, "VASP": 0.097, "difference": "0.006 eV, of values near zero"}, "run_times": ["r²SCAN+rVV10 single point on a slab in our DFT code, with a search for lower electronic states, 3 runs (89 atoms): 119 to 172 s each on 16 vCPUs (AMD EPYC)."]}